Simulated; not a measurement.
{"series": "Ordered monolayers: R = 11-aminoundecyl; bare Ru(0001); 5.29 molecules per nm²", "what_changes": "the head", "about": "These values are gathered from the members' own records, and the series may have further members that aren't given here. A pair of members is compared in the methods that have both. The methods disagree on it if two put it in opposite orders, each by more than any stated margin, and it's otherwise too close to tell if one is within that margin. Signs are counted likewise. A percentage is null where the mean size is within the margin. Agreement between methods doesn't show that they're right.", "quantities": [{"quantity": "the energy of the equation, per molecule, in eV", "methods_and_checks": ["Plane-wave PAW DFT in VASP 6.6.1, at 0 K with no vibrations. rev-vdW-DF2 relaxed the structures, and r²SCAN+rVV10, optB88-vdW and BEEF-vdW are single points on those. These calculations missed our marks against measured monolayers, as their changes of work function are off by 69 to 87%, mostly too negative, and their energies are unchecked. A second, harder search of 55 random layers found a packing over 0.1 eV lower for 3 of them, by up to 0.3 eV (16%). It moved their changes of work function, which depend strongly on the packing, by about 0.14 eV (12%) on average, and by up to 1.6 eV."], "members": [{"member": "R–COOH → RCOO* + ½ H₂", "rev-vdW-DF2": -2.22, "r²SCAN+rVV10": -2.37, "optB88-vdW": -2.69, "BEEF-vdW": -1.88}, {"member": "R–SH → RS* + ½ H₂", "rev-vdW-DF2": -3.08, "r²SCAN+rVV10": -3.23, "optB88-vdW": -3.33, "BEEF-vdW": -2.63}], "agreement": {"margin": 0.1, "all methods": {"on_each_member's_sign": {"agree": 2, "disagree": 0}, "on_each_pair's_order": {"agree": 1, "disagree": 0}}, "r²SCAN+rVV10 against rev-vdW-DF2": {"on_each_member's_sign": {"agree": 2, "disagree": 0}, "on_each_pair's_order": {"agree": 1, "disagree": 0}, "mean_difference": -0.15, "mean_absolute_difference_as_percent_of_the_mean_size": 5.7, "mean_absolute_difference_in_changes_between_members_as_percent_of_their_mean_size": 0.0}, "optB88-vdW against rev-vdW-DF2": {"on_each_member's_sign": {"agree": 2, "disagree": 0}, "on_each_pair's_order": {"agree": 1, "disagree": 0}, "mean_difference": -0.36, "mean_absolute_difference_as_percent_of_the_mean_size": 13.6, "mean_absolute_difference_in_changes_between_members_as_percent_of_their_mean_size": 25.6}, "BEEF-vdW against rev-vdW-DF2": {"on_each_member's_sign": {"agree": 2, "disagree": 0}, "on_each_pair's_order": {"agree": 1, "disagree": 0}, "mean_difference": 0.395, "mean_absolute_difference_as_percent_of_the_mean_size": 14.9, "mean_absolute_difference_in_changes_between_members_as_percent_of_their_mean_size": 12.8}}}, {"quantity": "the change of work function, in eV", "methods_and_checks": ["Plane-wave PAW DFT in VASP 6.6.1, at 0 K with no vibrations. rev-vdW-DF2 relaxed the structures, and r²SCAN+rVV10, optB88-vdW and BEEF-vdW are single points on those. These calculations missed our marks against measured monolayers, as their changes of work function are off by 69 to 87%, mostly too negative, and their energies are unchecked. A second, harder search of 55 random layers found a packing over 0.1 eV lower for 3 of them, by up to 0.3 eV (16%). It moved their changes of work function, which depend strongly on the packing, by about 0.14 eV (12%) on average, and by up to 1.6 eV."], "members": [{"member": "R–COOH → RCOO* + ½ H₂", "rev-vdW-DF2": -2.25, "r²SCAN+rVV10": -2.27, "optB88-vdW": -2.18, "BEEF-vdW": -2.01}, {"member": "R–SH → RS* + ½ H₂", "rev-vdW-DF2": -2.69, "r²SCAN+rVV10": -2.68, "optB88-vdW": -2.62, "BEEF-vdW": -2.45}], "agreement": {"margin": 0.3, "all methods": {"on_each_member's_sign": {"agree": 2, "disagree": 0}, "on_each_pair's_order": {"agree": 1, "disagree": 0}}, "r²SCAN+rVV10 against rev-vdW-DF2": {"on_each_member's_sign": {"agree": 2, "disagree": 0}, "on_each_pair's_order": {"agree": 1, "disagree": 0}, "mean_difference": -0.005, "mean_absolute_difference_as_percent_of_the_mean_size": 0.6, "mean_absolute_difference_in_changes_between_members_as_percent_of_their_mean_size": 6.8}, "optB88-vdW against rev-vdW-DF2": {"on_each_member's_sign": {"agree": 2, "disagree": 0}, "on_each_pair's_order": {"agree": 1, "disagree": 0}, "mean_difference": 0.07, "mean_absolute_difference_as_percent_of_the_mean_size": 2.8, "mean_absolute_difference_in_changes_between_members_as_percent_of_their_mean_size": 0.0}, "BEEF-vdW against rev-vdW-DF2": {"on_each_member's_sign": {"agree": 2, "disagree": 0}, "on_each_pair's_order": {"agree": 1, "disagree": 0}, "mean_difference": 0.24, "mean_absolute_difference_as_percent_of_the_mean_size": 9.7, "mean_absolute_difference_in_changes_between_members_as_percent_of_their_mean_size": 0.0}}}]}